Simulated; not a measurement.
{"formula": "Sr2ZrTe4", "space_group": "Pbam", "property": "effective masses", "method": {"name": "r²SCAN+rVV10 without spin–orbit coupling or phonons, as the bare bands' conductivity masses, averaged over each edge's carriers at 300 K", "program": "The DFT code and BoltzTraP2 26.3.1", "known_error": "In our tests against HSE06 with spin–orbit coupling, r²SCAN's mean masses were 8% off for the electrons of 12 semiconductors and 13% off for the holes of nine, which were mostly too light."}, "notes": ["A carrier's mass is the harmonic mean over directions.", "The distance to the next band is the least at one k-point, among the states within 0.1 eV of the edge.", "Spin–orbit coupling on its heavy atoms can change the masses markedly.", "The remaining notes are on the crystal's structure and ground state.", "Without spin–orbit coupling, a narrow gap in r²SCAN+rVV10 of a compound of Sb, Te, Hg or Tl can be too wide as well as too narrow.", "With spin–orbit coupling a gap in r²SCAN+rVV10 is usually too narrow, so it needn't be nearer the real one than the gap without."], "values": {"electron_mass_mₑ": 0.61, "electron_masses_by_direction_mₑ": {"along c": 0.23, "along a": 1.9, "along b": 7.4}, "electron_density_of_states_mass_mₑ": 1.2, "effective_density_of_conduction_states_at_300_K_per_cm3": 3.2e+19, "conduction_bottom_at": "Γ", "distance_to_the_next_conduction_band_eV": 0.0, "hole_mass_mₑ": 0.48, "hole_masses_by_direction_mₑ": {"along b": 0.37, "along c": 0.42, "along a": 0.88}, "hole_density_of_states_mass_mₑ": 0.46, "effective_density_of_valence_states_at_300_K_per_cm3": 7.8e+18, "valence_top_at": "Γ", "distance_to_the_next_valence_band_eV": 0.3}, "structure": {"cell": {"a": 8.218, "b": 13.367, "c": 4.445}, "sites": [["Sr", "4g", 0.0968, 0.3206, 0], ["Zr", "2b", 0, 0, 0.5], ["Te", "4g", 0.2282, 0.0511, 0], ["Te", "4h", 0.1186, 0.7975, 0.5]], "relaxed_in": "r²SCAN+rVV10", "starting_structure": "a guess, made by putting other elements into a known structure and scaling its cell"}, "ground_state": {"method": "r²SCAN+rVV10", "program": "dft", "energy_above_hull_meV_per_atom": 88, "magnetic_order": "none"}, "run_times": {"this_property": ["r²SCAN+rVV10 single point with band energies, 6 runs (14 atoms, 48 k-points): from 12 s (bands at 30 k-points) to 38 s (bands at 320 k-points) on 16 vCPUs (AMD EPYC), summing to 2.3 min.", "BoltzTraP2, band interpolation and Boltzmann transport (14 atoms, 5 bands, 580 irreducible k-points): 19 s on 4 vCPUs (AMD EPYC).", "Together these used 38 vCPU-minutes."]}}